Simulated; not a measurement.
{"series": "Diffusion of Ag in place of Al, with one Al vacancy, along grain boundaries of RhAl (CsCl type)", "what_changes": "the boundary", "about": "These values are gathered from the members' own records, and the series may have further members that aren't given here. A pair of members is compared in the methods that have both. The methods disagree on it if two put it in opposite orders, each by more than any stated margin, and it's otherwise too close to tell if one is within that margin. Signs are counted likewise. A percentage is null where the mean size is within the margin. Agreement between methods doesn't show that they're right.", "quantities": [{"quantity": "migration barrier in the easiest direction, in eV", "methods_and_checks": ["r²SCAN forms and saddles in the DFT code, from a learned potential's search, with the other methods as single points on those structures, scaled to their own lattices. They're at 0 K, with one defect in a small periodic cell. Each migration barrier counts from the lowest state in its own cell, so a boundary that binds the mover can have a higher one than the crystal and still carry more. A migration barrier leaves out the cost of forming the defect. Antisites weren't sought beside a guest, while one of the host's own defects stands for any small group that was found with that atom less or more. Too few measurements could be compared to pass or fail our migration barriers in conducting compounds. The mean error of r²SCAN was 1.56 eV for 3 loosely measured activation energies of guests in films of TiN (205% of their size, with all of ours too high). Such measurements disagree widely, and a film may have open gaps between its grains."], "members": [{"member": "Σ3 (112)[1-10] symmetric tilt boundary", "r²SCAN": 2.24, "PBEsol": 2.15, "RPBE": 1.99}, {"member": "Σ5 (310)[001] symmetric tilt boundary", "r²SCAN": 1.3, "PBEsol": 1.19, "RPBE": 1.2}, {"member": "Σ3 (111)[1-10] symmetric tilt boundary", "r²SCAN": 2.37, "PBEsol": 2.29, "RPBE": 2.15}], "agreement": {"margin": 0.05, "all methods": {"on_each_member's_sign": {"agree": 3, "disagree": 0}, "on_each_pair's_order": {"agree": 3, "disagree": 0}}, "PBEsol against r²SCAN": {"on_each_member's_sign": {"agree": 3, "disagree": 0}, "on_each_pair's_order": {"agree": 3, "disagree": 0}, "mean_difference": -0.0933, "mean_absolute_difference_as_percent_of_the_mean_size": 4.7, "mean_absolute_difference_in_changes_between_members_as_percent_of_their_mean_size": 2.8}, "RPBE against r²SCAN": {"on_each_member's_sign": {"agree": 3, "disagree": 0}, "on_each_pair's_order": {"agree": 3, "disagree": 0}, "mean_difference": -0.19, "mean_absolute_difference_as_percent_of_the_mean_size": 9.6, "mean_absolute_difference_in_changes_between_members_as_percent_of_their_mean_size": 14.0}}}, {"quantity": "segregation energy of the lowest state, in eV (negative where it's bound)", "methods_and_checks": ["r²SCAN forms and saddles in the DFT code, from a learned potential's search, with the other methods as single points on those structures, scaled to their own lattices. They're at 0 K, with one defect in a small periodic cell. Each migration barrier counts from the lowest state in its own cell, so a boundary that binds the mover can have a higher one than the crystal and still carry more. A migration barrier leaves out the cost of forming the defect. Antisites weren't sought beside a guest, while one of the host's own defects stands for any small group that was found with that atom less or more. Too few measurements could be compared to pass or fail our migration barriers in conducting compounds. The mean error of r²SCAN was 1.56 eV for 3 loosely measured activation energies of guests in films of TiN (205% of their size, with all of ours too high). Such measurements disagree widely, and a film may have open gaps between its grains. The perfect crystal's energy, from which a segregation energy counts, is corrected to a cell of 432 sites, by r²SCAN's change there, in every method. "], "members": [{"member": "Σ3 (112)[1-10] symmetric tilt boundary", "r²SCAN": -0.16, "PBEsol": -0.1, "RPBE": -0.13}, {"member": "Σ5 (310)[001] symmetric tilt boundary", "r²SCAN": -0.98, "PBEsol": -0.93, "RPBE": -0.91}, {"member": "Σ3 (111)[1-10] symmetric tilt boundary", "r²SCAN": -0.9, "PBEsol": -0.88, "RPBE": -0.85}], "agreement": {"margin": 0.05, "all methods": {"on_each_member's_sign": {"agree": 3, "disagree": 0}, "on_each_pair's_order": {"agree": 2, "disagree": 0, "too_close_to_tell": 1}}, "PBEsol against r²SCAN": {"on_each_member's_sign": {"agree": 3, "disagree": 0}, "on_each_pair's_order": {"agree": 2, "disagree": 0, "too_close_to_tell": 1}, "mean_difference": 0.0433, "mean_absolute_difference_as_percent_of_the_mean_size": 6.4, "mean_absolute_difference_in_changes_between_members_as_percent_of_their_mean_size": 4.9}, "RPBE against r²SCAN": {"on_each_member's_sign": {"agree": 3, "disagree": 0}, "on_each_pair's_order": {"agree": 3, "disagree": 0}, "mean_difference": 0.05, "mean_absolute_difference_as_percent_of_the_mean_size": 7.4, "mean_absolute_difference_in_changes_between_members_as_percent_of_their_mean_size": 4.9}}}, {"quantity": "migration barrier in the easiest direction less the perfect crystal's, in eV", "methods_and_checks": ["r²SCAN forms and saddles in the DFT code, from a learned potential's search, with the other methods as single points on those structures, scaled to their own lattices. They're at 0 K, with one defect in a small periodic cell. Each migration barrier counts from the lowest state in its own cell, so a boundary that binds the mover can have a higher one than the crystal and still carry more. A migration barrier leaves out the cost of forming the defect. Antisites weren't sought beside a guest, while one of the host's own defects stands for any small group that was found with that atom less or more. Too few measurements could be compared to pass or fail our migration barriers in conducting compounds. The mean error of r²SCAN was 1.56 eV for 3 loosely measured activation energies of guests in films of TiN (205% of their size, with all of ours too high). Such measurements disagree widely, and a film may have open gaps between its grains."], "members": [{"member": "Σ3 (112)[1-10] symmetric tilt boundary", "r²SCAN": -0.47, "PBEsol": -0.61, "RPBE": -0.41}, {"member": "Σ5 (310)[001] symmetric tilt boundary", "r²SCAN": -1.41, "PBEsol": -1.57, "RPBE": -1.2}, {"member": "Σ3 (111)[1-10] symmetric tilt boundary", "r²SCAN": -0.35, "PBEsol": -0.46, "RPBE": -0.25}], "agreement": {"margin": 0.05, "all methods": {"on_each_member's_sign": {"agree": 3, "disagree": 0}, "on_each_pair's_order": {"agree": 3, "disagree": 0}}, "PBEsol against r²SCAN": {"on_each_member's_sign": {"agree": 3, "disagree": 0}, "on_each_pair's_order": {"agree": 3, "disagree": 0}, "mean_difference": -0.137, "mean_absolute_difference_as_percent_of_the_mean_size": 18.4, "mean_absolute_difference_in_changes_between_members_as_percent_of_their_mean_size": 4.7}, "RPBE against r²SCAN": {"on_each_member's_sign": {"agree": 3, "disagree": 0}, "on_each_pair's_order": {"agree": 3, "disagree": 0}, "mean_difference": 0.123, "mean_absolute_difference_as_percent_of_the_mean_size": 16.6, "mean_absolute_difference_in_changes_between_members_as_percent_of_their_mean_size": 14.2}}}, {"quantity": "activation energy of that mover's dilute flux in the easiest direction less the perfect crystal's, in eV (with the segregation energy counted)", "methods_and_checks": ["r²SCAN forms and saddles in the DFT code, from a learned potential's search, with the other methods as single points on those structures, scaled to their own lattices. They're at 0 K, with one defect in a small periodic cell. Each migration barrier counts from the lowest state in its own cell, so a boundary that binds the mover can have a higher one than the crystal and still carry more. A migration barrier leaves out the cost of forming the defect. Antisites weren't sought beside a guest, while one of the host's own defects stands for any small group that was found with that atom less or more. Too few measurements could be compared to pass or fail our migration barriers in conducting compounds. The mean error of r²SCAN was 1.56 eV for 3 loosely measured activation energies of guests in films of TiN (205% of their size, with all of ours too high). Such measurements disagree widely, and a film may have open gaps between its grains. The perfect crystal's energy, from which a segregation energy counts, is corrected to a cell of 432 sites, by r²SCAN's change there, in every method. "], "members": [{"member": "Σ3 (112)[1-10] symmetric tilt boundary", "r²SCAN": -0.64, "PBEsol": -0.71, "RPBE": -0.54}, {"member": "Σ5 (310)[001] symmetric tilt boundary", "r²SCAN": -2.4, "PBEsol": -2.5, "RPBE": -2.12}, {"member": "Σ3 (111)[1-10] symmetric tilt boundary", "r²SCAN": -1.25, "PBEsol": -1.34, "RPBE": -1.11}], "agreement": {"margin": 0.05, "all methods": {"on_each_member's_sign": {"agree": 3, "disagree": 0}, "on_each_pair's_order": {"agree": 3, "disagree": 0}}, "PBEsol against r²SCAN": {"on_each_member's_sign": {"agree": 3, "disagree": 0}, "on_each_pair's_order": {"agree": 3, "disagree": 0}, "mean_difference": -0.0867, "mean_absolute_difference_as_percent_of_the_mean_size": 6.1, "mean_absolute_difference_in_changes_between_members_as_percent_of_their_mean_size": 1.7}, "RPBE against r²SCAN": {"on_each_member's_sign": {"agree": 3, "disagree": 0}, "on_each_pair's_order": {"agree": 3, "disagree": 0}, "mean_difference": 0.173, "mean_absolute_difference_as_percent_of_the_mean_size": 12.1, "mean_absolute_difference_in_changes_between_members_as_percent_of_their_mean_size": 10.2}}}]}